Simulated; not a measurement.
{"formula": "YCu3S3", "space_group": "P-31m", "property": "Bader charges", "method": {"name": "r²SCAN, with Bader's analysis of the density", "program": "our DFT code", "known_error": "In our tests on over 100 crystals, our DFT code's and VASP's mean charges of an element differed by 0.01 e in the median, and by about 0.3 e at most, in perchlorates, where our DFT code's match a calculation with all the electrons."}, "notes": ["A Bader charge is not an oxidation state: in a salt it's usually smaller, and in an alloy it also counts how the atoms share the space.", "Our own script averages the atoms' charges, and gives any maximum of the density on a bond between two like atoms of a non-metal or metalloid to those atoms.", "The remaining notes are on the crystal's structure and ground state.", "r²SCAN puts Cu's and Ag's filled d levels too high, so such a compound's gap is typically 0.6 to 1.1 eV too narrow, and can close."], "values": {"mean_charges_e": {"Y": 1.93, "Cu": 0.48, "S": -1.12}, "mean_basin_volumes_Å3": {"Y": 14.1, "Cu": 12.8, "S": 23.2}}, "structure": {"cell": {"a": 6.649, "c": 6.37}, "sites": [["Y", "2c", "1/3", "2/3", 0], ["Cu", "6k", 0.3399, 0, 0.3704], ["S", "6k", 0.3308, 0, 0.7475]], "relaxed_in": "r²SCAN", "starting_structure": "a guess, made by putting other elements into another crystal's structure, and relaxing or resizing it with learned potentials"}, "ground_state": {"method": "r²SCAN", "program": "our DFT code", "energy_above_hull_meV_per_atom": 0, "magnetic_order": "none"}, "run_times": {"this_property": ["Our DFT code, r²SCAN single point with Bader charges (14 atoms, 192 k-points): 28 s on 4 vCPUs (AMD EPYC)."]}}